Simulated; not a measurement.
{"film": "amorphous In–Zn oxide (In:Zn = 1:5)", "defect": "one added F", "series": "Added F atoms in amorphous In–Zn oxide (In:Zn = 1:5), from site to site", "method": "Plane-wave PAW DFT in our DFT code, at the one k-point (¼, ¼, ¼) and at the film's own fixed lattice. r²SCAN found the structures, with the middle of a smooth cutoff at 330 eV in the searches and then at 540 eV. HSE06, DD-PBE0 and HISS are single points at those structures, at 510 eV. DD-PBE0 has 1/ε∞ = 0.253 of exact exchange, by the film's calculated ε∞, and HISS is a double range-separated hybrid. An even number of electrons was relaxed without spin, and then tested for a lower magnetic state in r²SCAN, but not in the hybrids. \"HSE06, relaxed\" is no single point, but has each structure converged again in HSE06. At each charge DFT relaxed starting structures about the site. Where a first round of those gave a form of the wanted sort, with an even number of electrons, a learned potential proposed more. The lowest form of that sort was taken, which needn't be the lowest in the cell. Where hops were searched, it then settled, step by step, into any lower minimum that it reaches with its charge kept, either over less than 0.2 eV or, if that minimum is no hop away, by a way no higher than its lowest hop. The film wasn't annealed about it. Only the ion F⁻ was searched, between the film's atoms or in the place of an O that it pushes out. The first starts lay within about 3.5 Å of the chosen O, and were followed wherever they relaxed to. A hop moves the defect by over 1.5 Å, or changes which anions are bonded to each other. It keeps its charge all the way, and in r²SCAN has a barrier back of at least 0.15 eV. Ways on which the charge leaves for a band weren't aimed at, and don't count. A move of under 2.5 Å counts only if the ion both loses a metal and gains one. Changing places with an O was hardly searched. A hop may only cross the void that it's in, and leaving that can take several times as much, so the lowest doesn't show how mobile it is. A hop's barrier is r²SCAN's highest saddle over the start, with no zero-point energy or correction for images. Where it has several, those within 0.1 eV of that one were tested too, and some lower ones, as where its prefactor is large. Its rate adds the waiting time over any of them that lengthens the wait by a quarter or more in some method. An untested one may still be the slowest. A rate is along that one way, and counts no time in any minimum but the start. A hop's end may fall further. A single hop may be undone, so these aren't the activation energies of diffusion. Climbing-image nudged elastic bands (NEBs) ran towards the likeliest neighbouring minima. A saddle was sought at each hump, and any that converged was relaxed down both sides, until saddles, or NEBs with no hump, joined the two ends, or a few rounds had run. The lowest hops found are given, with each sort of end in turn. Rates are from harmonic transition-state theory with quantum modes and no thermal expansion, times Skodje and Truhlar's tunnelling factor for a parabolic barrier. A prefactor is one saddle's rate divided by exp(−barrier/kT), so it includes the zero-point energy, which the barrier leaves out. Every method's rate has r²SCAN's prefactor, in which any other mode within 15 cm⁻¹ of zero counts as 15. The modes are the whole cell's, at the lower cutoff. Structures and charges are r²SCAN's. A way that was still unjoined after a few rounds of NEBs was dropped, unless those put it under every joined hop, in which case more were run. In, Ga and Zn count as bonded to O, F or N within 2.65, 2.35 and 2.5 Å, and to Cl within 0.35 more. Two anions are bonded within 2.1 Å, or 2.3 with Cl. A metal's count of O leaves out an added O₂. Its bond to O is broken or made if it passes that length by 0.15 Å on both sides.", "film's_making": "The film is modelled by 6 cubic, periodic and stoichiometric cells of 150 atoms, with no surface and no hydrogen of their own. A learned potential cooled each from a melt, at 30 K/ps from 1,900 to 700 K, at no pressure. Most compositions were cooled more slowly, but those like this one then tend to crystallise. 2 more of this film's cells were dropped for beginning to crystallise. r²SCAN relaxed the cells to zero pressure, though a cube keeps a shear stress of about 1 GPa, and aged them: it put a vacancy (neutral, and +2) or a proton at each O, or a hydride beside each metal atom, relaxed, undid that and relaxed again, and kept any form that was over 0.04 eV lower with no O–O or metal–metal bond. A wider search can still find lower ones. A sputtered or ALD film isn't made so, and its structure may differ.", "known_errors": "At 14 sites of seven such defects in two compositions, r²SCAN's search was repeated with about twice the starts and paths. Two, of F and Cl in an O's place, found lower starts and hadn't ended. Of the others' 14 lowest barriers, eight stayed within 0.05 eV, and six fell, by 3 to 23%, so a lower hop is often missed. Converged again in cells four times as large, in r²SCAN at the lower cutoff, 13 barriers moved by 0.06 eV (root mean square; 4% of their mean), and one of them by about 20%. Another, which moves 26 atoms, didn't converge there. At the same structures, 94 r²SCAN barriers, none of them O₂'s, differed in VASP by 0.05 eV (root mean square; 4% of their mean), and the oxide ion's by 9%. Against the RPA at the same structures, 131 barriers of F, Cl, N₂ and the oxide ion differed by 8% in r²SCAN, 4% in HSE06, 5% in DD-PBE0 and 14% in HISS (root mean squares, over their mean of 1.3 eV). These defects' prefactors weren't tested, and nor was the harmonic approximation.", "lab_check": "We know of no measured barrier or rate that is surely this defect's, so these values are unchecked.", "cell": {"atoms": "In12 Zn60 O78", "side_Å": 12.31, "film's_density_g/cm³": 5.92}, "site": "cell 1, site 141, an O that was chosen at random, apart from its cell's others", "charges": [{"charge": "−1", "start": {"it_is": "a fluoride ion", "its_anions": [{"atom": "F", "its_metals_(and_how_many_O_each_has)": "Zn at 1.94 Å (3 O), In at 2.31 Å (5 O)", "Bader_charge_e": -0.8}]}, "search": "21 relaxations at neighbouring places, 28 NEBs and 23 saddles, some of which may be the same", "hops": [{"hop": "F moves to another place", "its_move_Å": 2.18, "its_metals": {"kept": "Zn", "lost": "In", "gained": "Zn2"}, "saddles_on_the_way": 2, "film's_change": {"furthest_move": "F by 2.18 Å", "move_over_0.5_Å": "1 F, 1 O and 2 Zn", "bonds_broken": "2 Zn–O", "bonds_made": "3 Zn–O"}, "saddle": {"its_unstable_mode_moves_most": "F", "its_anions": [{"atom": "F", "its_metals_(and_how_many_O_each_has)": "Zn at 1.95 Å (4 O)", "Bader_charge_e": -0.81}], "atoms_within_3.5_Å_of_the_moving_F_xyz": "F 0.00 0.00 0.00; Zn -1.07 -1.01 1.28; In -1.31 2.42 0.15; O -2.35 0.88 1.16; O 2.30 1.13 1.18; O -1.87 -0.85 -1.99; Zn 2.85 0.00 -0.24; Zn -0.12 -1.42 -2.53; O 0.34 -2.44 1.80; Zn 1.22 -2.81 0.11; Zn 1.20 1.23 2.68; O -0.36 2.41 2.14; O -2.08 -2.56 0.43; O 2.59 1.60 -1.54; O 0.25 -3.12 -1.53", "imaginary_wavenumber_cm⁻¹": 101}, "end": {"it_is": "a fluoride ion", "its_anions": [{"atom": "F", "its_metals_(and_how_many_O_each_has)": "Zn at 2.05 Å (4 O), Zn at 2.16 Å (4 O), Zn at 2.30 Å (4 O)", "Bader_charge_e": -0.8}]}, "end_over_the_start_eV": {"r²SCAN": 0.58, "HSE06": 0.64, "DD-PBE0": 0.65, "HISS": 0.83, "HSE06, relaxed": 0.63}, "barrier_eV": {"r²SCAN": 0.86, "HSE06": 0.93, "DD-PBE0": 0.94, "HISS": 1.15, "HSE06, relaxed": 0.92}, "barrier's_range_across_methods": {"eV": 0.29, "percent_of_their_mean": 30}, "zero-point_change_eV": -0.09, "other_saddles_that_slow_it": [{"over_r²SCAN's_highest_eV": {"r²SCAN": -0.05, "HSE06": -0.06, "DD-PBE0": -0.07, "HISS": -0.13}, "imaginary_wavenumber_cm⁻¹": 55, "zero-point_change_eV": -0.06, "prefactor_THz": {"100 °C": 250.0, "250 °C": 210.0, "400 °C": 200.0}}], "rates": {"100 °C": {"prefactor_THz": 1800.0, "log10_of_the_rate_per_second": {"r²SCAN": 3.3, "HSE06": 2.5, "DD-PBE0": 2.3, "HISS": -0.3, "HSE06, relaxed": 2.6}, "range_in_decades": 3.5}, "250 °C": {"prefactor_THz": 1400.0, "log10_of_the_rate_per_second": {"r²SCAN": 6.4, "HSE06": 5.8, "DD-PBE0": 5.7, "HISS": 4.0, "HSE06, relaxed": 5.9}, "range_in_decades": 2.4}, "400 °C": {"prefactor_THz": 1300.0, "log10_of_the_rate_per_second": {"r²SCAN": 8.1, "HSE06": 7.7, "DD-PBE0": 7.6, "HISS": 6.3, "HSE06, relaxed": 7.7}, "range_in_decades": 1.8}}, "notes": ["Its prefactor is unusually large, as the modes are much softer at the saddle. The harmonic rate may be too high.", "Its rates count the other saddle given too, while the barrier and the prefactor beside them are those of r²SCAN's highest alone. A height over it is from single points at both saddles, as the search left them, with spin tested only at a narrow gap. Relaxed HSE06 takes HSE06's."]}, {"hop": "F moves to another place", "its_move_Å": 1.88, "its_metals": {"kept": "In", "lost": "Zn", "gained": "In"}, "saddles_on_the_way": 2, "at_the_highest": "a rearrangement on the way", "film's_change": {"furthest_move": "F by 1.88 Å", "move_over_0.5_Å": "1 F, 4 O, 5 Zn and 1 In", "bonds_broken": "1 In–O and 5 Zn–O", "bonds_made": "1 In–O and 7 Zn–O"}, "saddle": {"its_unstable_mode_moves_most": "O", "its_anions": [{"atom": "F", "its_metals_(and_how_many_O_each_has)": "In at 2.15 Å (5 O), In at 2.36 Å (4 O)", "Bader_charge_e": -0.81}], "moving_O's_metals": "Zn at 1.95 Å (4 O), Zn at 2.01 Å (5 O), In at 2.34 Å (5 O), Zn at 2.37 Å (4 O)", "atoms_within_3.5_Å_of_the_moving_O_xyz": "O 0.00 0.00 0.00; Zn -0.36 0.40 -1.88; Zn -0.27 1.69 1.05; In 0.97 -2.13 -0.16; Zn -2.13 -0.22 1.02; In 2.49 0.94 -0.30; O 2.43 -0.93 -1.16; O -1.31 0.58 2.59; O -0.59 -2.43 -1.59; O 1.55 2.53 0.51; O 0.14 2.41 -1.96; O -2.72 -1.81 0.27; O -1.83 2.80 0.28; O 1.95 -2.11 1.84; O -2.10 -0.04 -2.68", "imaginary_wavenumber_cm⁻¹": 72}, "end": {"it_is": "a fluoride ion", "its_anions": [{"atom": "F", "its_metals_(and_how_many_O_each_has)": "In at 2.14 Å (4 O), In at 2.19 Å (5 O)", "Bader_charge_e": -0.79}]}, "end_over_the_start_eV": {"r²SCAN": 0.52, "HSE06": 0.58, "DD-PBE0": 0.59, "HISS": 0.76, "HSE06, relaxed": 0.57}, "barrier_eV": {"r²SCAN": 0.93, "HSE06": 1.03, "DD-PBE0": 1.04, "HISS": 1.26, "HSE06, relaxed": 1.03}, "barrier's_range_across_methods": {"eV": 0.33, "percent_of_their_mean": 32}, "zero-point_change_eV": -0.09, "other_saddles_that_slow_it": [{"over_r²SCAN's_highest_eV": {"r²SCAN": -0.12, "HSE06": -0.17, "DD-PBE0": -0.17, "HISS": -0.25}, "imaginary_wavenumber_cm⁻¹": 55, "zero-point_change_eV": -0.06, "prefactor_THz": {"100 °C": 250.0, "250 °C": 210.0, "400 °C": 200.0}}], "rates": {"100 °C": {"prefactor_THz": 2000.0, "log10_of_the_rate_per_second": {"r²SCAN": 2.7, "HSE06": 1.3, "DD-PBE0": 1.2, "HISS": -1.8, "HSE06, relaxed": 1.4}, "range_in_decades": 4.4}, "250 °C": {"prefactor_THz": 1500.0, "log10_of_the_rate_per_second": {"r²SCAN": 6.1, "HSE06": 5.2, "DD-PBE0": 5.1, "HISS": 3.0, "HSE06, relaxed": 5.2}, "range_in_decades": 3.1}, "400 °C": {"prefactor_THz": 1400.0, "log10_of_the_rate_per_second": {"r²SCAN": 7.9, "HSE06": 7.3, "DD-PBE0": 7.2, "HISS": 5.6, "HSE06, relaxed": 7.3}, "range_in_decades": 2.3}}, "notes": ["Its prefactor is unusually large, as the modes are much softer at the saddle. The harmonic rate may be too high.", "Its rates count the other saddle given too, while the barrier and the prefactor beside them are those of r²SCAN's highest alone. A height over it is from single points at both saddles, as the search left them, with spin tested only at a narrow gap. Relaxed HSE06 takes HSE06's."]}], "barriers_of_the_other_hops_that_were_found,_in_r²SCAN_at_the_lower_cutoff_eV": [1.27, 1.84, 1.93, 1.98]}], "note_on_the_runs": "A run of rough relaxations has up to four, with the time of all and the steps of the longest.", "run_times": ["rough r²SCAN relaxations of a search, in our DFT code, 6 runs (151 atoms): 79 to 471 s each on 4 vCPUs (AMD EPYC, Intel Xeon).", "rough r²SCAN bands, with their saddles and descents, in our DFT code, 28 runs (151 atoms): 183 to 3,815 s each on 4 vCPUs (AMD EPYC, AMD EPYC 9755, Intel Xeon).", "r²SCAN saddle search and single point, in our DFT code, 2 runs (151 atoms): 205 to 265 s each on 8 vCPUs (AMD EPYC 9755, Intel Xeon 6975P-C).", "single points in HSE06, DD-PBE0, HISS, with the search for lower states, in our DFT code, 4 runs (151 atoms): 36 to 44 s each on one H100.", "HSE06 saddle search and single point, in our DFT code, 2 runs (151 atoms): 23 to 28 s each on one H100.", "r²SCAN relaxation and single point, in our DFT code, 2 runs (151 atoms): 235 to 244 s each on 8 vCPUs (AMD EPYC 9755).", "HSE06 relaxation and single point, in our DFT code, 2 runs (151 atoms): 20 to 29 s each on one H100.", "the whole cell's rough r²SCAN force constants, by finite differences, in our DFT code, 4 runs (151 atoms): 147 to 172 s each on one H100.", "single points in r²SCAN, HSE06, DD-PBE0, HISS, with the search for lower states, in our DFT code, 3 runs (151 atoms): 37 to 42 s each on one H100."]}